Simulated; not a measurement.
{"material": "Pm-3m YPt₃(100) on I4/mmm Bi₂O₂Se(101)", "family": "metals on semiconductors and insulators", "design": {"substrate": "Bi2O2Se", "film": "YPt3", "fit": 1}, "method": "One abrupt interface between two stoichiometric slabs in vacuum, at 0 K, with the film strained to the substrate. Indices are on the axes of each space group's standard setting. Each crystal was relaxed beforehand in r²SCAN+rVV10 in VASP. The learned potential PET-MAD ranked its faces and endings, and with D3 chose the arrangement, and but for magnetic metals and some other magnets set the film's thinning and inner displacements and each slab's far face, which DFT holds as they are. r²SCAN+rVV10 in our DFT code (PAW, 480 eV, dipole correction) relaxed up to 6 Å on each side of the interface, and the same atoms of each slab alone, for up to three pairs of endings. The values are those of the pair with the highest work of separation less the cost of its two cuts, which is the potential's less what the bare slabs gain in DFT. Band edges are those of the unstrained bulk crystals in HSE06, plus any spin–orbit shift, lined up by the atoms' potentials in each slab's middle, and followed to the interface along any field there. The spin–orbit shifts of Bi₂O₂Se are HSE06's own, on that build. They're how far the whole zone's edges move, against the mean potential, when the coupling is turned on.", "check_against_measurements": {"summary": "The barriers were compared with published measurements on 249 pairs, whatever face was measured and with a pair's two barriers related by its measured gap, and were 0.45 eV off for electrons and 0.53 for holes (root mean square), with the largest misses on wide gaps. Their differences between two substrates under one metal beat predicting none, though for electrons only narrowly without the gaps of over 5 eV, but those between two metals on one substrate didn't: they were 0.44 eV off against 0.38, though 70% of those measured at 0.2 eV or more had the right sign. The works were compared with those of 62 pairs, mostly from liquid drops on ceramics or glass and then raised by 28% (the median by which the solid metals' calculated surface energies exceed their liquids' measured surface tensions), and were 0.76 J/m² too high on average, most of all on nitrides, SiC and diamond, and their differences were worse than predicting none (1.04 against 0.54 J/m²). The dipole is unchecked. Where two metals' barriers were calculated to differ by 0.65 eV or more, the measured difference was typically a third of that, so a ranking of metals is the calculation's, and may not hold in real contacts. The 25 electron barriers that were calculated at 0.6 eV or less, with 1.5 eV or more for holes, were 0.5 eV too low on average. About a fifth of the library was added after this comparison: most of its magnets, ordered alloys and semimetals, every crystal of over 24 atoms, and those with Pr, Nd or a noble gas. Eleven electron barriers with those metals, seven of them Cr's, were then 0.77 eV off, or 0.43 without Cr on BN, which was 2.2 eV too low. Three more were stopped unfinished.", "properties": {"electron barrier": {"bar": "missed, with an error in a change of substrate of 0.63 eV, against a bar of 0.40 and 1.31 for predicting no change", "least_change_taken_as_resolved": "0.65 eV"}, "hole barrier": {"bar": "missed, with an error in a change of substrate of 0.80 eV, against a bar of 0.40 and 1.71 for predicting no change", "least_change_taken_as_resolved": "0.8 eV"}}, "failed": {"a barrier's change between two metals on one substrate": "an error of 0.44 eV, against a bar of 0.40 and 0.38 for predicting no change", "work of separation": "an error in a change of 1.04 J/m², against a bar of 0.45 and 0.54 for predicting no change"}}, "known_limit": "Against measurements of liquid metals on crystals with a gap, this method's works of separation did worse than predicting no change. They are those of ideal, clean faces, and can be many times the measured ones, above all on diamond, SiC and nitrides. Our DFT code often warns that a k-mesh, which is shifted off Γ, lacks the crystal's symmetry. For 107 bulk crystals with that warning, the HSE06 gaps were within 0.1 eV of VASP's. Its effect on the slabs is untested.", "warnings": ["Nothing tests how far the two crystals would react in time, or whether this interface could be grown. Other faces, endings or oxygen contents can give very different values."], "caution": "Some of these results are doubtful; see the notes after them.", "substrate": {"formula": "Bi2O2Se", "space_group": "I4/mmm", "lattice_lengths_A": [3.884, 3.884, 12.224], "face": "(101)", "cells_in_the_ending": 1, "outer_planes_before_relaxing": "Bi, O at 0.4 Å, Se at 1.3 Å, O at 2.2 Å", "on_the_relaxed_bare_face": "each element's outermost atom lies at a depth of 0.0 Å for Bi, 0.2 Å for O and 1.1 Å for Se", "hse06_gap_eV": 0.86, "r2scan_rvv10_gap_without_spin_orbit_coupling_eV": 0.85, "spin_orbit_coupling_included": true, "bare_ionisation_energy_eV": 4.83, "bare_electron_affinity_eV": 3.98}, "film": {"formula": "YPt3", "space_group": "Pm-3m", "lattice_lengths_A": [4.088, 4.088, 4.088], "face": "(100)", "cells_in_the_ending": 1, "outer_planes_before_relaxing": "Pt₂, YPt at 2.0 Å", "on_the_relaxed_bare_face": "each element's outermost atom lies at a depth of 0.0 Å for Pt and 2.0 Å for Y", "note": "The lattice lengths are the unstrained crystal's, and the bare levels the strained film's.", "bare_work_function_eV": 5.31}, "fit": "3 cells of YPt₃(100) on 2 of Bi₂O₂Se(101), with [010] along [010], in 49.8 Å² and 96 atoms; the film is strained by +4.6% and −5.0% in the plane and +0.9% along its normal", "values": {"electron_barrier_eV": null, "hole_barrier_eV": null, "work_of_separation_J_per_m2": 1.84, "shortest_distance_across_A": 2.49, "interface_dipole_eV": null}, "standard_errors": {"electron_barrier_eV": null, "hole_barrier_eV": null, "interface_dipole_eV": null}, "definitions": {"electron_barrier_eV": "The substrate's conduction edge less the Fermi level.", "hole_barrier_eV": "The Fermi level less the substrate's valence edge.", "work_of_separation_J_per_m2": "The energy to part the interface into two relaxed slabs, with the film still strained.", "shortest_distance_across_A": "The shortest distance between an atom of the substrate and one of the film.", "interface_dipole_eV": "How far joining raises the film's levels against the substrate's, from where a common vacuum level puts them.", "standard_errors": "Rough allowances for tied endings, a field in a slab, charge in r²SCAN's bands or a semimetal's gap on the k-mesh. They aren't statistical, and leave out the method's own error."}, "search": ["the learned potential PET-MAD, with D3's dispersion, relaxed 32 placings of 2 pairs of endings, and has a work of separation of 1.93 J/m² for this one", "Bi₂O₂Se ends, before relaxing and in one cell of its face, in Bi, O at 0.4 Å, Se at 1.3 Å, O at 2.2 Å", "YPt₃ ends, before relaxing and in one cell of its face, in Pt₂, YPt at 2.0 Å"], "other_endings": null, "bonding": "shortest distance across 2.49 Å (Pt–Se, the film's atom first); contacts within 1.17 times their covalent radii and 0.7 Å of both atoms' shortest: Pt–Se 14.0 per nm² at 2.49–2.54 Å, Pt–Bi 12.0 per nm² at 2.66–3.12 Å", "structure": {"cell_A": [[3.884, 0.0, 0.0], [0.0, 12.826, 0.0], [0.0, 0.0, 48.0]], "symbols": "Bi O Se O Bi Bi O Se O Bi Bi O Se O Bi Bi O Se O Bi Bi O Se O Bi Bi O Se O Bi Bi O Se O Bi Bi O Se O Bi Bi O Se O Bi Bi O Se O Bi Bi O Se O Bi Bi O Se O Bi Y Pt Pt Pt Y Pt Pt Pt Y Pt Pt Pt Y Pt Pt Pt Y Pt Pt Pt Y Pt Pt Pt Y Pt Pt Pt Y Pt Pt Pt Y Pt Pt Pt", "substrate_atoms": 60, "positions_from_the_learned_potential_A": [[3.87, 1.36, 7.23], [1.94, 2.59, 7.41], [0.01, 5.84, 8.33], [3.88, 2.23, 9.21], [1.94, 3.43, 9.42], [3.88, 0.46, 10.81], [1.94, 1.75, 11.09], [3.88, 4.71, 12.01], [3.88, 1.2, 12.94], [1.94, 2.41, 13.32], [1.94, 5.83, 14.41], [1.94, 0.62, 14.79], [3.88, 3.53, 15.71], [3.88, 0.03, 16.64], [1.94, 1.23, 17.02], [1.94, 4.65, 18.11], [3.88, 5.85, 18.49], [3.88, 2.35, 19.42], [1.94, 5.27, 20.34], [1.94, 0.05, 20.72], [1.94, 3.48, 21.81], [3.88, 4.68, 22.19], [3.88, 1.15, 23.1], [1.94, 4.23, 24.03], [3.88, 5.44, 24.27], [1.94, 2.74, 25.81], [0.0, 3.68, 25.68], [3.87, 1.64, 28.82], [1.94, 4.06, 27.46], [0.0, 5.17, 28.07], [1.93, 7.77, 7.23], [3.88, 9.01, 7.41], [1.95, 12.25, 8.33], [1.94, 8.64, 9.21], [3.88, 9.84, 9.42], [1.94, 6.87, 10.81], [0.0, 8.17, 11.09], [1.94, 11.12, 12.01], [1.94, 7.62, 12.94], [3.88, 8.82, 13.32], [3.88, 12.24, 14.41], [3.88, 7.03, 14.79], [1.94, 9.94, 15.71], [1.94, 6.44, 16.64], [3.88, 7.64, 17.02], [3.88, 11.06, 18.11], [1.94, 12.27, 18.49], [1.94, 8.77, 19.42], [3.88, 11.68, 20.34], [3.88, 6.47, 20.72], [3.88, 9.89, 21.81], [1.94, 11.09, 22.19], [1.94, 7.59, 23.11], [0.0, 10.64, 24.03], [1.94, 11.87, 24.26], [0.01, 9.15, 25.76], [1.95, 10.1, 25.7], [1.93, 7.68, 28.86], [0.01, 10.54, 27.37], [1.95, 11.57, 27.95], [1.93, 3.72, 40.77], [3.88, 1.58, 40.45], [1.94, 1.58, 38.53], [3.88, 3.72, 38.58], [1.93, 3.72, 36.48], [3.88, 1.59, 36.45], [1.93, 1.6, 34.46], [3.88, 3.75, 34.48], [1.93, 3.73, 32.45], [3.88, 1.65, 32.44], [1.93, 1.62, 30.41], [3.88, 3.66, 30.32], [1.93, 12.27, 40.77], [3.88, 10.13, 40.45], [1.94, 10.13, 38.53], [3.88, 12.27, 38.58], [1.93, 12.27, 36.48], [3.88, 10.14, 36.45], [1.93, 10.09, 34.38], [3.88, 12.25, 34.46], [1.93, 12.36, 32.45], [3.88, 10.2, 32.36], [1.93, 10.52, 30.37], [3.87, 12.41, 30.23], [1.93, 8.0, 40.77], [3.88, 5.86, 40.45], [1.94, 5.86, 38.53], [3.88, 8.0, 38.58], [1.93, 8.0, 36.48], [3.88, 5.86, 36.45], [1.94, 5.92, 34.39], [3.88, 8.0, 34.25], [1.94, 7.98, 32.03], [3.88, 5.83, 32.33], [1.93, 5.64, 30.25], [3.87, 8.85, 29.85]], "relaxed_positions_A": [[3.87, 1.36, 7.23], [1.94, 2.59, 7.41], [0.01, 5.84, 8.33], [3.88, 2.23, 9.21], [1.94, 3.43, 9.42], [3.88, 0.46, 10.81], [1.94, 1.75, 11.09], [3.88, 4.71, 12.01], [3.88, 1.2, 12.94], [1.94, 2.41, 13.32], [1.94, 5.83, 14.41], [1.94, 0.62, 14.79], [3.88, 3.53, 15.71], [3.88, 0.03, 16.64], [1.94, 1.23, 17.02], [1.94, 4.65, 18.11], [3.88, 5.85, 18.49], [3.88, 2.35, 19.42], [1.94, 5.27, 20.34], [1.94, 0.05, 20.72], [1.94, 3.48, 21.81], [3.88, 4.68, 22.19], [3.88, 1.14, 23.05], [1.94, 4.23, 24.01], [3.88, 5.39, 24.28], [1.94, 2.7, 25.81], [-0.0, 3.62, 25.6], [3.88, 1.64, 28.8], [1.94, 4.06, 27.39], [-0.0, 5.19, 28.07], [1.93, 7.77, 7.23], [3.88, 9.01, 7.41], [1.95, 12.25, 8.33], [1.94, 8.64, 9.21], [3.88, 9.84, 9.42], [1.94, 6.87, 10.81], [0.0, 8.17, 11.09], [1.94, 11.12, 12.01], [1.94, 7.62, 12.94], [3.88, 8.82, 13.32], [3.88, 12.24, 14.41], [3.88, 7.03, 14.79], [1.94, 9.94, 15.71], [1.94, 6.44, 16.64], [3.88, 7.64, 17.02], [3.88, 11.06, 18.11], [1.94, 12.27, 18.49], [1.94, 8.77, 19.42], [3.88, 11.68, 20.34], [3.88, 6.47, 20.72], [3.88, 9.89, 21.81], [1.94, 11.09, 22.19], [1.94, 7.6, 23.06], [-0.0, 10.62, 24.03], [1.94, 11.84, 24.26], [0.0, 9.14, 25.79], [1.94, 10.08, 25.68], [1.94, 7.74, 28.75], [0.0, 10.61, 27.31], [1.95, 11.62, 27.95], [1.94, 3.77, 40.72], [3.88, 1.64, 40.41], [1.94, 1.64, 38.48], [3.88, 3.78, 38.53], [1.94, 3.77, 36.43], [3.88, 1.64, 36.4], [1.94, 1.64, 34.43], [3.88, 3.81, 34.43], [1.94, 3.78, 32.41], [3.88, 1.67, 32.42], [1.94, 1.65, 30.39], [3.88, 3.67, 30.33], [1.94, 12.32, 40.72], [3.88, 10.19, 40.41], [1.94, 10.19, 38.48], [3.88, 12.33, 38.53], [1.94, 12.33, 36.43], [3.88, 10.19, 36.4], [1.94, 10.12, 34.35], [3.88, 12.29, 34.41], [1.94, 12.38, 32.42], [3.88, 10.21, 32.32], [1.94, 10.51, 30.37], [3.88, 12.42, 30.25], [1.94, 8.05, 40.72], [3.88, 5.91, 40.41], [1.94, 5.91, 38.48], [3.88, 8.05, 38.53], [1.94, 8.05, 36.43], [3.88, 5.92, 36.4], [1.94, 5.99, 34.36], [3.88, 8.04, 34.2], [1.94, 7.99, 32.01], [3.88, 5.85, 32.28], [1.94, 5.67, 30.18], [3.88, 8.83, 29.86]], "largest_force_eV_per_A": 0.026}, "notes_on_the_results": {"warnings": ["The Fermi level has reached r²SCAN's own conduction band, whose carriers hold it back, so the barriers are less sure. The edges are read just behind the relaxed atoms.", "The joined cell has rearranged, moving an atom of Se in Bi₂O₂Se by 2.6 Å, and another search could end elsewhere.", "The comparison with measurements had no search of the whole zone, and took every spin–orbit shift from r²SCAN, so it doesn't test how the edges of Bi₂O₂Se are found here."], "why_null": "Values of electron_barrier_eV, hole_barrier_eV, interface_dipole_eV and other_endings that aren't known to be sound are left out."}, "run_times": ["structure search with the learned potential PET-MAD and D3 (96 atoms): 197 s on 16 vCPUs (AMD EPYC).", "r²SCAN+rVV10 potentials and edges of a bulk crystal in our DFT code (5 atoms): 5 s on 16 vCPUs (AMD EPYC).", "HSE06 band edges of a bulk crystal in our DFT code (5 atoms): 6 s on 16 vCPUs (AMD EPYC).", "r²SCAN+rVV10 relaxation of a slab in our DFT code, 5 runs (36 to 96 atoms): 60 to 619 s each on 16 vCPUs (AMD EPYC).", "r²SCAN+rVV10 single point of a slab in our DFT code, 5 runs (36 to 96 atoms): 39 to 352 s each on 16 vCPUs (AMD EPYC).", "HSE06 band edges of Bi₂O₂Se, at listed points and over the zone, in our DFT code (5 atoms): 14 s on 16 vCPUs (AMD EPYC).", "HSE06 band edges of Bi₂O₂Se over the zone, without and with spin–orbit coupling, each started from r²SCAN, in our DFT code (5 atoms): 34 s on 16 vCPUs (Intel Xeon)."]}